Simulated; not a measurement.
{"series": "Single impacts of H at 5 eV on bare faces of the class: metal, along the normal, aimed at a point 0.1 Å from the highest atom of the first element in the host's formula", "what_changes": "the material or face, and with it the cell", "about": "These values are gathered from the members' own records, and the series may have further members that aren't given here. A pair of members is compared in the methods that have both. The methods disagree on it if two put it in opposite orders, each by more than any stated margin, and it's otherwise too close to tell if one is within that margin. Signs are counted likewise. A percentage is null where the mean size is within the margin. Agreement between methods doesn't show that they're right.", "quantities": [{"quantity": "the share of its energy that the projectile takes away, in %", "methods_and_checks": ["Each value is from one trajectory of a neutral atom into a slab at rest, by Born–Oppenheimer dynamics in VASP in the functional that is named. It hasn't been checked against measurements. The periodic cells are small, which can change what leaves and the damage. Such cells were tested against much larger ones with Ar, on a learned potential. Where either cell lost an atom off its top, both lost as many in about 70%. The counts of broken bonds differed by 28% of their mean. Bonds are judged by distance."], "members": [{"member": "bare Cu(111)", "note": "In r²SCAN: The H is reflected, and keeps 4.69 eV (93.8% of its energy). Nothing else leaves within 75 fs. No bond is left broken or new. The share leaves out the H's loss to the metal's electrons, which may well be the larger. Its own record lists a doubt.", "r²SCAN": 93.8}, {"member": "bare Mo(110)", "note": "In r²SCAN: The H is reflected, and keeps 4.77 eV (95.5% of its energy). Nothing else leaves within 74 fs. No bond is left broken or new. The share leaves out the H's loss to the metal's electrons, which may well be the larger. Its own record lists a doubt.", "r²SCAN": 95.5}, {"member": "bare Ru(0001)", "note": "In r²SCAN: The H is reflected, and keeps 4.79 eV (95.7% of its energy). Nothing else leaves within 74 fs. No bond is left broken or new. The share leaves out the H's loss to the metal's electrons, which may well be the larger. Its own record lists a doubt.", "r²SCAN": 95.7}, {"member": "bare W(110)", "note": "In r²SCAN: The H is reflected, and keeps 4.91 eV (98.3% of its energy). Nothing else leaves within 74 fs. No bond is left broken or new. The share leaves out the H's loss to the metal's electrons, which may well be the larger.", "r²SCAN": 98.3}]}, {"quantity": "the projectile's greatest depth beneath the host's highest atom, in Å", "methods_and_checks": ["Each value is from one trajectory of a neutral atom into a slab at rest, by Born–Oppenheimer dynamics in VASP in the functional that is named. It hasn't been checked against measurements."], "members": [{"member": "bare Cu(111)", "note": "Its own record lists a doubt.", "r²SCAN": -0.9}, {"member": "bare Mo(110)", "note": "Its own record lists a doubt.", "r²SCAN": -1.06}, {"member": "bare Ru(0001)", "note": "Its own record lists a doubt.", "r²SCAN": -1.01}, {"member": "bare W(110)", "r²SCAN": -1.09}]}, {"quantity": "the greatest kinetic energy of any of the slab's atoms, in eV", "methods_and_checks": ["Each value is from one trajectory of a neutral atom into a slab at rest, by Born–Oppenheimer dynamics in VASP in the functional that is named. It hasn't been checked against measurements."], "members": [{"member": "bare Cu(111)", "note": "Its own record lists a doubt.", "r²SCAN": 0.35}, {"member": "bare Mo(110)", "note": "Its own record lists a doubt.", "r²SCAN": 0.23}, {"member": "bare Ru(0001)", "note": "Its own record lists a doubt.", "r²SCAN": 0.23}, {"member": "bare W(110)", "r²SCAN": 0.11}]}, {"quantity": "the potential energy at the step with the greatest force on the projectile, in eV", "methods_and_checks": ["Single points in VASP on structures from one r²SCAN trajectory for each member, counted from the slab at rest and the projectile far away. All the methods share those structures, and what an impact leaves is partly chance, so their agreement doesn't make a jump between members a trend. No such energy has been checked against a measurement."], "members": [{"member": "bare Cu(111)", "note": "Its own record lists a doubt.", "r²SCAN": 4.73, "r²SCAN+rVV10": 4.7, "PBEsol": 4.66, "RPBE": 5.12}, {"member": "bare Mo(110)", "note": "Its own record lists a doubt.", "r²SCAN": 4.94, "r²SCAN+rVV10": 4.93, "PBEsol": 4.86, "RPBE": 5.16}, {"member": "bare Ru(0001)", "note": "Its own record lists a doubt.", "r²SCAN": 4.93, "r²SCAN+rVV10": 4.91, "PBEsol": 4.92, "RPBE": 5.27}, {"member": "bare W(110)", "r²SCAN": 5.02, "r²SCAN+rVV10": 5.0, "PBEsol": 4.95, "RPBE": 5.3}], "agreement": {"margin": 0.2, "all methods": {"on_each_member's_sign": {"agree": 4, "disagree": 0}, "on_each_pair's_order": {"agree": 0, "disagree": 0, "too_close_to_tell": 6}}, "r²SCAN+rVV10 against r²SCAN": {"on_each_member's_sign": {"agree": 4, "disagree": 0}, "on_each_pair's_order": {"agree": 2, "disagree": 0, "too_close_to_tell": 4}, "mean_difference": -0.02, "mean_absolute_difference_as_percent_of_the_mean_size": 0.4, "mean_absolute_difference_in_changes_between_members_as_percent_of_their_mean_size": null}, "PBEsol against r²SCAN": {"on_each_member's_sign": {"agree": 4, "disagree": 0}, "on_each_pair's_order": {"agree": 1, "disagree": 0, "too_close_to_tell": 5}, "mean_difference": -0.0575, "mean_absolute_difference_as_percent_of_the_mean_size": 1.2, "mean_absolute_difference_in_changes_between_members_as_percent_of_their_mean_size": null}, "RPBE against r²SCAN": {"on_each_member's_sign": {"agree": 4, "disagree": 0}, "on_each_pair's_order": {"agree": 0, "disagree": 0, "too_close_to_tell": 6}, "mean_difference": 0.307, "mean_absolute_difference_as_percent_of_the_mean_size": 6.3, "mean_absolute_difference_in_changes_between_members_as_percent_of_their_mean_size": null}}}]}